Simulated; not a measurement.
{"series": "Core-level shifts of the host's atoms around an interstitial guest next to As on a site of Ga in zinc-blende GaAs", "what_changes": "the guest and the charge, and with them at times the shape or the kind of site", "about": "These values are gathered from the members' own records, and the series may have further members that aren't given here. A pair of members is compared in the methods that have both. The methods disagree on it if two put it in opposite orders, each by more than any stated margin, and it's otherwise too close to tell if one is within that margin. Signs are counted likewise. A percentage is null where the mean size is within the margin. Agreement between methods doesn't show that they're right.", "quantities": [{"quantity": "the As 3d shift of any As that is bonded to H, or else of the defect's own As, or else of the one whose bonds it changes most, or if our count of bonds finds none, of the one within 5.5 Å that has the largest initial-state shift, against its own site in the perfect crystal (or, if it's on none, the mean of the sites), in eV", "methods_and_checks": ["Each is a ΔSCF shift in VASP, with a whole core hole, on r²SCAN's structure in a cell of 216 sites, and is positive for a higher binding energy. A small v is a vacancy. This method missed its lab check: r²SCAN's shifts of hosts' atoms were a mean 56% off those measured for the same bonds at surfaces, at interfaces and in films, mostly too large at charged defects and too small at neutral ones, and its shifts of guests were 89% off. That of Si–H in silicon had the wrong sign, and no metal's line was checked. This PAW file for As freezes the shallow 3d shell that holds the hole, which can put its shifts off, above all beside O or F. With one k-point, atoms that should be alike beside a deep defect in silicon can differ in their places and shifts, and the most shifted of them is the one given. This host's narrow gap probably gives it the same error."], "members": [{"member": "As_Ga–H_i(+1)", "note": "The As is on or near a site of its own, 1.5 Å from the nearest part of the defect, and has 1 H at 1.53 Å, 3 Ga at 2.45 to 2.46 Å and 1 As at 3.05 Å.", "r²SCAN": 0.33, "HSE06": 0.32, "PBEsol": 0.28}, {"member": "As_Ga–H_i(-1)", "note": "The As is part of the defect itself, on no site of As's own or sharing one, and has 1 H at 1.57 Å and 4 As at 2.57 to 2.96 Å. Another As shifts the other way, by -0.90 eV in r²SCAN. With the hole the far atoms feel only part of the charge that they do of a hole in the perfect crystal (61% in PBEsol). So some charge may have fallen towards that hole, or another final state may lie close by, and this shift is less sure.", "r²SCAN": 0.12, "HSE06": 0.17, "PBEsol": 0.05}], "agreement": {"margin": 0.1, "all methods": {"on_each_member's_sign": {"agree": 1, "disagree": 0, "too_close_to_tell": 1}, "on_each_pair's_order": {"agree": 1, "disagree": 0}}, "HSE06 against r²SCAN": {"on_each_member's_sign": {"agree": 2, "disagree": 0}, "on_each_pair's_order": {"agree": 1, "disagree": 0}, "mean_difference": 0.02, "mean_absolute_difference_as_percent_of_the_mean_size": 13.3, "mean_absolute_difference_in_changes_between_members_as_percent_of_their_mean_size": 28.6}, "PBEsol against r²SCAN": {"on_each_member's_sign": {"agree": 1, "disagree": 0, "too_close_to_tell": 1}, "on_each_pair's_order": {"agree": 1, "disagree": 0}, "mean_difference": -0.06, "mean_absolute_difference_as_percent_of_the_mean_size": 26.7, "mean_absolute_difference_in_changes_between_members_as_percent_of_their_mean_size": 9.5}}}, {"quantity": "the Ga 2p shift of the defect's own Ga, or else of the one whose bonds it changes most, or if our count of bonds finds none, of the one within 5.5 Å that has the largest initial-state shift, against its own site in the perfect crystal (or, if it's on none, the mean of the sites), in eV", "methods_and_checks": ["Each is a ΔSCF shift in VASP, with a whole core hole, on r²SCAN's structure in a cell of 216 sites, and is positive for a higher binding energy. A small v is a vacancy. This method missed its lab check: r²SCAN's shifts of hosts' atoms were a mean 56% off those measured for the same bonds at surfaces, at interfaces and in films, mostly too large at charged defects and too small at neutral ones, and its shifts of guests were 89% off. That of Si–H in silicon had the wrong sign, and no metal's line was checked. With one k-point, atoms that should be alike beside a deep defect in silicon can differ in their places and shifts, and the most shifted of them is the one given. This host's narrow gap probably gives it the same error."], "members": [{"member": "As_Ga–H_i(+1)", "note": "The Ga is on or near a site of its own, 4.0 Å from the nearest part of the defect, and has 4 As at 2.44 to 2.50 Å. It was chosen for its initial-state shift.", "r²SCAN": 0.29, "HSE06": 0.3, "PBEsol": 0.27}, {"member": "As_Ga–H_i(-1)", "note": "The Ga is on or near a site of its own, 4.5 Å from the nearest part of the defect, and has 4 As at 2.41 to 2.48 Å. It was chosen for its initial-state shift.", "r²SCAN": -0.37, "HSE06": -0.37, "PBEsol": -0.33}], "agreement": {"margin": 0.1, "all methods": {"on_each_member's_sign": {"agree": 2, "disagree": 0}, "on_each_pair's_order": {"agree": 1, "disagree": 0}}, "HSE06 against r²SCAN": {"on_each_member's_sign": {"agree": 2, "disagree": 0}, "on_each_pair's_order": {"agree": 1, "disagree": 0}, "mean_difference": 0.005, "mean_absolute_difference_as_percent_of_the_mean_size": 1.5, "mean_absolute_difference_in_changes_between_members_as_percent_of_their_mean_size": 1.5}, "PBEsol against r²SCAN": {"on_each_member's_sign": {"agree": 2, "disagree": 0}, "on_each_pair's_order": {"agree": 1, "disagree": 0}, "mean_difference": 0.01, "mean_absolute_difference_as_percent_of_the_mean_size": 9.1, "mean_absolute_difference_in_changes_between_members_as_percent_of_their_mean_size": 9.1}}}]}